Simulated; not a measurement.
{"formula": "Ti2TaS6", "space_group": "P-31m", "property": "orbital make-up of the electronic states", "method": {"name": "r²SCAN+rVV10, with Löwdin's projections of the states", "program": "our DFT code", "known_error": "In our tests on 61 crystals, our DFT code and VASP agreed within 0.05 eV on a centre and 1 point on a share nine times in ten, but another choice of orbitals often changes a share by 10 to 60% of itself, and typically moves a centre by 0.1 eV, or by 0.3 for an early metal's d and 0.7 for a metal's p."}, "notes": ["Our DFT code projects the states on free atoms' orbitals, made orthogonal by Löwdin's method, and our own script averages over energy, so counts and shares are approximate.", "A shell's centre is the mean energy of the middle 80% of its filled states, over all its element's atoms, and its marks are the means around their 10% and 90% points. Its count includes its share of the bonds, so a formally empty shell has one too.", "Energies are from the Fermi level, and states are counted down to −17 eV. A shell may have gaps between its marks, so its centre is a mean and needn't be a level. Weight in a distant band can pull a mark far out, and the centre too.", "Densities of states are of both spins, and are converged to about 5%, except beside narrow peaks and in dips. Those at the Fermi level are averaged over about 0.1 eV, so beside a steep edge they take in its tail.", "The rest of the states lies in shells that aren't named, such as most elements' outer s, or in no orbital, as between the atoms. Most metals' empty p shells aren't projected on, so their neighbours' counts and shares take in part of that weight.", "These states are calculated without spin–orbit coupling, which would split Ta 5d."], "structure": {"cell": {"a": 5.878, "c": 5.819}, "sites": [["Ti", "2c", "1/3", "2/3", 0], ["Ta", "1a", 0, 0, 0], ["S", "6k", 0.335, 0, 0.2489]], "relaxed_in": "r²SCAN+rVV10", "starting_structure": "a guess, made by putting other elements into another crystal's structure, and relaxing or resizing it with learned potentials"}, "values": {"filled_shells": {"Ti 3d": {"electrons_per_atom": 2.7, "centre_eV": -3.57, "lower_mark_eV": null, "upper_mark_eV": -0.9}, "Ta 5d": {"electrons_per_atom": 3.6, "centre_eV": null, "lower_mark_eV": null, "upper_mark_eV": -1.8}, "S 3p": {"electrons_per_atom": 4.5, "centre_eV": -3.63, "lower_mark_eV": -5.5, "upper_mark_eV": -1.8}}, "states_at_the_fermi_level_per_eV_per_atom": 0.4, "mean_states_per_eV_per_atom_in_ranges_from_the_fermi_level": {"−1.5 to 0 eV": 0.17, "−0.3 to 0 eV": 0.32, "0 to 0.3 eV": 0.49, "0 to 1.5 eV": 0.7}, "shares_at_the_fermi_level_percent": {"Ti 3d": 54, "Ta 5d": 21, "S 3p": 20, "the rest": 6}, "states_at_the_fermi_level_per_eV_per_atom_of_its_element": {"Ti 3d": 0.97, "Ta 5d": 0.76, "S 3p": 0.12}}, "ground_state": {"method": "r²SCAN+rVV10", "program": "our DFT code", "energy_above_hull_meV_per_atom": 0, "magnetic_order": "none"}, "notes_on_the_results": {"notes": ["Part of Ta 5d lies far down, among the s bands, which pull its lower mark down to −11.2 eV, and can pull its centre too, which comes out at −4.71 eV, so neither is given as a value.", "Part of Ti 3d lies far down, among the s bands, which pull its lower mark down to −8.4 eV, so that isn't given as a value.", "Within 1.5 eV of the Fermi level the density of states, per eV and atom and averaged over about 0.1 eV, is highest (1.08) at +1.35 eV. Within 1.5 eV of the Fermi level it is lowest (0.011) at −0.55 eV."]}, "run_times": {"this_property": ["Our DFT code, r²SCAN+rVV10 single point with density of states (9 atoms, 294 k-points, 1,859-point k-mesh for the density of states): 12 s on 16 vCPUs (AMD EPYC)."]}}